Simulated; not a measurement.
{"series": "Diffusion of As along the Σ3 (111)[1-10] symmetric tilt boundary of metals", "what_changes": "the host", "about": "These values are gathered from the members' own records, and the series may have further members that aren't given here. A pair of members is compared in the methods that have both. The methods disagree on it if two put it in opposite orders, each by more than any stated margin, and it's otherwise too close to tell if one is within that margin. Signs are counted likewise. A percentage is null where the mean size is within the margin. Agreement between methods doesn't show that they're right.", "quantities": [{"quantity": "activation energy in the easiest direction, in eV", "methods_and_checks": ["r²SCAN forms and saddles in the DFT code, from a learned potential's search, with the other methods as single points on those structures, scaled to their own lattices. They're at 0 K, with one defect in a small periodic cell. Each activation energy counts from the lowest state in its own cell, so a boundary that binds the mover can have a higher one than the crystal and still carry more. H, B, C, N and O were made to travel only as interstitials. This sort missed its lab check, of activation energies in metals. Differences between guests in one metal were off by 0.41 eV, or 148% of their measured size. Differences between metals' self-diffusion were off by 0.50 eV, or 54% of their measured size. Most guests' measurements are of the triple product, which includes segregation, and were compared with the route's top over the guest in the perfect crystal. The median of three of our higher-energy boundaries stood for a polycrystal. Each was taken in its easiest direction, though a real polycrystal needs the harder ones too."], "members": [{"member": "Cu (fcc)", "r²SCAN": 1.64, "PBEsol": 1.78, "RPBE": 1.42}, {"member": "Mo (bcc)", "r²SCAN": 1.7, "PBEsol": 1.72, "RPBE": 1.55}], "agreement": {"margin": 0.05, "all methods": {"on_each_member's_sign": {"agree": 2, "disagree": 0}, "on_each_pair's_order": {"agree": 0, "disagree": 1}}, "PBEsol against r²SCAN": {"on_each_member's_sign": {"agree": 2, "disagree": 0}, "on_each_pair's_order": {"agree": 0, "disagree": 1}, "mean_difference": 0.08, "mean_absolute_difference_as_percent_of_the_mean_size": 4.8, "mean_absolute_difference_in_changes_between_members_as_percent_of_their_mean_size": 200.0}, "RPBE against r²SCAN": {"on_each_member's_sign": {"agree": 2, "disagree": 0}, "on_each_pair's_order": {"agree": 1, "disagree": 0}, "mean_difference": -0.185, "mean_absolute_difference_as_percent_of_the_mean_size": 11.1, "mean_absolute_difference_in_changes_between_members_as_percent_of_their_mean_size": 116.7}}}, {"quantity": "segregation energy of the lowest state, in eV (negative where it's bound)", "methods_and_checks": ["r²SCAN forms and saddles in the DFT code, from a learned potential's search, with the other methods as single points on those structures, scaled to their own lattices. They're at 0 K, with one defect in a small periodic cell. Each activation energy counts from the lowest state in its own cell, so a boundary that binds the mover can have a higher one than the crystal and still carry more. H, B, C, N and O were made to travel only as interstitials. This sort missed its lab check, of activation energies in metals. Differences between guests in one metal were off by 0.41 eV, or 148% of their measured size. Differences between metals' self-diffusion were off by 0.50 eV, or 54% of their measured size. Most guests' measurements are of the triple product, which includes segregation, and were compared with the route's top over the guest in the perfect crystal. The median of three of our higher-energy boundaries stood for a polycrystal. Each was taken in its easiest direction, though a real polycrystal needs the harder ones too."], "members": [{"member": "Cu (fcc)", "RPBE": -0.01}, {"member": "Mo (bcc)", "r²SCAN": -1.29, "PBEsol": -1.09, "RPBE": -1.11}]}, {"quantity": "activation energy in the easiest direction less the perfect crystal's, in eV", "methods_and_checks": ["r²SCAN forms and saddles in the DFT code, from a learned potential's search, with the other methods as single points on those structures, scaled to their own lattices. They're at 0 K, with one defect in a small periodic cell. Each activation energy counts from the lowest state in its own cell, so a boundary that binds the mover can have a higher one than the crystal and still carry more. H, B, C, N and O were made to travel only as interstitials. This sort missed its lab check, of activation energies in metals. Differences between guests in one metal were off by 0.41 eV, or 148% of their measured size. Differences between metals' self-diffusion were off by 0.50 eV, or 54% of their measured size. Most guests' measurements are of the triple product, which includes segregation, and were compared with the route's top over the guest in the perfect crystal. The median of three of our higher-energy boundaries stood for a polycrystal. Each was taken in its easiest direction, though a real polycrystal needs the harder ones too."], "members": [{"member": "Cu (fcc)", "r²SCAN": 0.0, "PBEsol": 0.0, "RPBE": -0.01}, {"member": "Mo (bcc)", "r²SCAN": -2.38, "PBEsol": -2.21, "RPBE": -2.1}], "agreement": {"margin": 0.05, "all methods": {"on_each_member's_sign": {"agree": 1, "disagree": 0, "too_close_to_tell": 1}, "on_each_pair's_order": {"agree": 1, "disagree": 0}}, "PBEsol against r²SCAN": {"on_each_member's_sign": {"agree": 1, "disagree": 0, "too_close_to_tell": 1}, "on_each_pair's_order": {"agree": 1, "disagree": 0}, "mean_difference": 0.085, "mean_absolute_difference_as_percent_of_the_mean_size": 7.1, "mean_absolute_difference_in_changes_between_members_as_percent_of_their_mean_size": 7.1}, "RPBE against r²SCAN": {"on_each_member's_sign": {"agree": 1, "disagree": 0, "too_close_to_tell": 1}, "on_each_pair's_order": {"agree": 1, "disagree": 0}, "mean_difference": 0.135, "mean_absolute_difference_as_percent_of_the_mean_size": 12.2, "mean_absolute_difference_in_changes_between_members_as_percent_of_their_mean_size": 12.2}}}, {"quantity": "activation energy of that mover's dilute flux in the easiest direction less the perfect crystal's, in eV (with the segregation energy counted)", "methods_and_checks": ["r²SCAN forms and saddles in the DFT code, from a learned potential's search, with the other methods as single points on those structures, scaled to their own lattices. They're at 0 K, with one defect in a small periodic cell. Each activation energy counts from the lowest state in its own cell, so a boundary that binds the mover can have a higher one than the crystal and still carry more. H, B, C, N and O were made to travel only as interstitials. This sort missed its lab check, of activation energies in metals. Differences between guests in one metal were off by 0.41 eV, or 148% of their measured size. Differences between metals' self-diffusion were off by 0.50 eV, or 54% of their measured size. Most guests' measurements are of the triple product, which includes segregation, and were compared with the route's top over the guest in the perfect crystal. The median of three of our higher-energy boundaries stood for a polycrystal. Each was taken in its easiest direction, though a real polycrystal needs the harder ones too."], "members": [{"member": "Cu (fcc)"}, {"member": "Mo (bcc)", "r²SCAN": -3.67, "PBEsol": -3.3, "RPBE": -3.21}]}]}